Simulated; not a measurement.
{"formula": "V3Al", "space_group": "P4/mmm", "property": "orbital make-up of the electronic states", "method": {"name": "r²SCAN, with Löwdin's projections of the states", "program": "our DFT code", "known_error": "In our tests on 61 crystals, our DFT code and VASP agreed within 0.05 eV on a centre and 1 point on a share nine times in ten, but another choice of orbitals often changes a share by 10 to 60% of itself, and typically moves a centre by 0.1 eV, or by 0.3 for an early metal's d and 0.7 for a metal's p."}, "notes": ["Our DFT code projects the states on free atoms' orbitals, made orthogonal by Löwdin's method, and our own script averages over energy, so counts and shares are approximate.", "A shell's centre is the mean energy of the middle 80% of its filled states, over all its element's atoms, and its marks are the means around their 10% and 90% points. Its count includes its share of the bonds, so a formally empty shell has one too.", "Energies are from the Fermi level, and states are counted down to −17 eV. A shell may have gaps between its marks, so its centre is a mean and needn't be a level. Weight in a distant band can pull a mark far out, and the centre too.", "Densities of states are of both spins, and are converged to about 5%, except beside narrow peaks and in dips. Those at the Fermi level are averaged over about 0.1 eV, so beside a steep edge they take in its tail.", "The rest of the states lies in shells that aren't named, such as most elements' outer s, or in no orbital, as between the atoms. Most metals' empty p shells aren't projected on, so their neighbours' counts and shares take in part of that weight.", "The remaining notes are on the crystal's structure and ground state.", "r²SCAN can give a metal moments that are too large, or that the real one lacks, and can choose the wrong order.", "r²SCAN's large moments on V made several metals' volumes over 5% too large in our tests."], "caution": "The crystal's structure or ground state is in some doubt; see the notes after the results.", "structure": {"cell": {"a": 3.078, "c": 5.985}, "sites": [["V", "1a", 0, 0, 0], ["V", "2h", 0.5, 0.5, 0.2296], ["Al", "1b", 0, 0, 0.5]], "relaxed_in": "r²SCAN", "starting_structure": "a guess, made by putting other elements into another crystal's structure, and relaxing or resizing it with learned potentials"}, "values": {"filled_shells": {"V 3d": {"electrons_per_atom": 4.0, "centre_eV": -1.88, "lower_mark_eV": -3.4, "upper_mark_eV": -0.7}, "Al 3p": {"electrons_per_atom": 2.6, "centre_eV": -3.09, "lower_mark_eV": -6.3, "upper_mark_eV": -1.0}}, "states_at_the_fermi_level_per_eV_per_atom": 0.47, "mean_states_per_eV_per_atom_in_ranges_from_the_fermi_level": {"−1.5 to 0 eV": 0.91, "−0.3 to 0 eV": 0.35, "0 to 0.3 eV": 0.7, "0 to 1.5 eV": 0.99}, "shares_at_the_fermi_level_percent": {"V 3d": 87, "Al 3p": 5, "the rest": 8}, "states_at_the_fermi_level_per_eV_per_atom_of_its_element": {"V 3d": 0.55, "Al 3p": 0.087}}, "ground_state": {"method": "r²SCAN", "program": "our DFT code", "energy_above_hull_meV_per_atom": 47, "magnetic_order": "antiferromagnetic"}, "notes_on_the_results": {"notes": ["Within 1.5 eV of the Fermi level the density of states, per eV and atom and averaged over about 0.1 eV, is highest (1.91) at −1.45 eV. It stays above half of that from −2.48 to −1.02 eV, which reaches beyond those 1.5 eV. Within 1.5 eV of the Fermi level it is lowest (0.30) at −0.25 eV.", "The remaining notes are on the crystal's structure and ground state.", "The crystal lies 47 meV per atom above another structure of this formula, one from our own calculations in space group Fm-3m."]}, "run_times": {"this_property": ["Our DFT code, r²SCAN single point with density of states (8 atoms, 384 k-points, 2,475-point k-mesh for the density of states, spin-polarised): 13 s on 16 vCPUs (AMD EPYC)."]}}